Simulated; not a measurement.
{"formula": "La3LuZr4O14", "space_group": "R-3m", "property": "effective masses", "method": {"name": "r²SCAN without spin–orbit coupling or phonons, as the bare bands' conductivity masses, averaged over each edge's carriers at 300 K", "program": "The DFT code and BoltzTraP2 26.3.1", "known_error": "In our tests against HSE06 with spin–orbit coupling, r²SCAN's mean masses were 8% off for the electrons of 12 semiconductors and 13% off for the holes of nine, which were mostly too light."}, "notes": ["A carrier's mass is the harmonic mean over directions.", "The distance to the next band is the least at one k-point, among the states within 0.1 eV of the edge.", "r²SCAN puts lutetium's filled 4f level too high, so it may form the valence top here or mix into it, where a real crystal's doesn't.", "Coordinates of k are in the reciprocal axes of the conventional cell.", "The remaining notes are on the crystal's structure and ground state.", "The gap in r²SCAN is typically 20 to 30% too narrow, by our tests."], "caution": "Some of these results are doubtful; see the notes after them.", "values": {"electron_mass_mₑ": 0.85, "electron_masses_by_direction_mₑ": {"in the ab plane": 0.78, "along c": 1.0}, "electron_density_of_states_mass_mₑ": 0.81, "effective_density_of_conduction_states_at_300_K_per_cm3": 1.8e+19, "conduction_bottom_at": "Γ", "distance_to_the_next_conduction_band_eV": 0.82, "hole_mass_mₑ": 2.2, "hole_masses_by_direction_mₑ": {"in the ab plane": 2.0, "along c": 3.1}, "hole_density_of_states_mass_mₑ": 7.5, "effective_density_of_valence_states_at_300_K_per_cm3": 5.1e+20, "valence_top_at": "zone-boundary point k = (0, 0.5, 1)", "distance_to_the_next_valence_band_eV": 0.0}, "structure": {"cell": {"a": 7.581, "c": 18.541}, "sites": [["La", "9d", 0.5, 0, 0.5], ["Lu", "3a", 0, 0, 0], ["Zr", "3b", 0, 0, 0.5], ["Zr", "9e", 0.5, 0, 0], ["O", "6c", 0, 0, 0.1171], ["O", "18h", 0.1393, 0.8607, 0.4447], ["O", "18h", 0.1408, 0.8592, 0.6931]], "relaxed_in": "r²SCAN", "starting_structure": "a guess, made by putting other elements into another crystal's structure, and relaxing or resizing it with learned potentials"}, "ground_state": {"method": "r²SCAN", "program": "dft", "energy_above_hull_meV_per_atom": 31, "magnetic_order": "none"}, "notes_on_the_results": {"notes": ["The valence band comes within 0.02 eV of its top at Γ too.", "HSE06 puts a band edge in another valley, so the masses may differ from these."]}, "run_times": {"this_property": ["r²SCAN single point with band energies, 6 runs (22 atoms, 3×3×3 k-mesh): from 10 s (bands at 32 k-points) to 44 s (bands at 320 k-points) on 16 vCPUs (Intel Xeon), summing to 2.4 min.", "r²SCAN single point with band energies (22 atoms, 3×3×3 k-mesh, bands at 1 k-point): 11 s on 4 vCPUs (Intel Xeon).", "BoltzTraP2, band interpolation and Boltzmann transport (22 atoms, 7 bands, 517 irreducible k-points): 18 s on 4 vCPUs (Intel Xeon).", "Together these used 41 vCPU-minutes."]}}